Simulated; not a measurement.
{"formula": "Cs2TeAt6", "space_group": "Fm-3m", "property": "relaxed structure and formation energy", "method": {"name": "r²SCAN+rVV10", "program": "our DFT code", "known_error": "On compounds with a large volume per atom in our tests, it missed measured formation enthalpies by 0.06 eV per atom and volumes by 1.7% on average."}, "notes": ["A learned potential took the relaxation's first steps, and DFT finished it. No distortion of lower symmetry was looked for, except any that an order of spins or orbitals brings, so the crystal may be unstable against one.", "The values with spin–orbit coupling rest on a further run, with no atom moved. All the others leave it out. In our tests on six compounds, our DFT code and VASP differed by 0.01 eV per atom on average in the coupling's effect on the formation energy.", "The hull is built from a list of measured and predicted phases of these elements, in the same method. Most of those were relaxed by a learned potential and then loosely by DFT, which in a few left the potential's cell as it was.", "Nearly all the compounds of At from which the hull is built are copies of like elements' compounds, so a missing competing phase is likelier than usual.", "Spin–orbit coupling, left out unless a result names it, is strong in At. In our r²SCAN tests it raised four astatides' formation energies by 0.2 eV per At atom, lowered KAtF₄'s by as much, and narrowed the astatides' gaps by up to 0.9 eV.", "Astatine has no stable isotope, so this crystal is radioactive.", "Its two gaps alone don't show whether spin–orbit coupling has inverted the bands.", "Without spin–orbit coupling, a narrow gap in r²SCAN+rVV10 of a compound of Sb, Te, Hg or Tl can be too wide as well as too narrow.", "With spin–orbit coupling a gap in r²SCAN+rVV10 is usually too narrow, unless the bands are inverted, so it needn't be nearer the real one than the gap without."], "values": {"formation_energy_eV_per_atom": -0.794, "energy_above_hull_meV_per_atom": 0, "band_gap_eV": 0.76, "gap_is_direct": false, "least_direct_gap_eV": 1.16, "density_g_per_cm3": 6.43, "volume_Å3_per_atom": 47.41, "magnetic_order": "none", "formation_energy_with_spin_orbit_eV_per_atom": -0.73, "band_gap_with_spin_orbit_eV": 0.27, "least_direct_gap_with_spin_orbit_eV": 0.62, "dimensions_of_bonding": 3, "is_polar": false, "nearest_neighbours_Å": {"Te–At": 3.05, "Cs–At": 4.23}, "neighbours": {"Cs": "12 At at 4.23 Å [CsAt₁₂ cuboctahedron]", "Te": "6 At at 3.05 Å", "At": "1 Te at 3.05 Å and 4 Cs at 4.23 Å"}, "lowest_mixture_of_other_formulas": [{"formula": "CsAt3", "space_group": "Pnma", "share_of_atoms": 0.889, "formation_energy_eV_per_atom": -0.846, "structure_is_by_analogy": true}, {"formula": "Te", "share_of_atoms": 0.111}], "energy_above_that_mixture_meV_per_atom": -42}, "structure": {"cell": {"a": 11.951}, "sites": [["Cs", "8c", 0.25, 0.25, 0.25], ["Te", "4a", 0, 0, 0], ["At", "24e", 0.255, 0, 0]], "relaxed_in": "r²SCAN+rVV10", "before_relaxation": {"source": "a guess, made by putting other elements into another crystal's structure, with its cell estimated from like compounds, by learned potentials and a fit to DFT's volumes", "space_group": "Fm-3m", "cell": {"a": 12.33}, "sites": [["Cs", "8c", 0.25, 0.25, 0.25], ["Te", "4a", 0, 0, 0], ["At", "24e", 0.2482, 0, 0]]}}, "notes_on_the_results": {"notes": ["The formation energy is relative to bcc Cs, trigonal Te and solid At₂ (a calculated form, as the solid has never been made).", "No other structure of this formula was found to lie lower.", "The relaxed crystal is itself among the listed phases, one built by analogy with a form of Cs₂TeI₆.", "No moments survive from a start with parallel spins.", "The band gap is indirect, from Γ to L. The least direct gap lies at L."]}, "run_times": {"relaxation_and_ground_state": ["The learned potential PET-MAD, first guess at the structure, which DFT may not use (9 atoms): 10 s on 4 vCPUs (Intel Xeon).", "Our DFT code, r²SCAN+rVV10 single point, 2 runs (9 atoms, 3×3×3 k-mesh): 17 s and 62 s (spin-polarised) on 4 vCPUs (Intel Xeon).", "Our DFT code, r²SCAN+rVV10 relaxation (9 atoms, 3×3×3 k-mesh, 18 steps): 7.4 min on 4 vCPUs (Intel Xeon).", "Our DFT code, r²SCAN+rVV10 relaxation (9 atoms, 5×5×5 k-mesh, 4 steps): 20 s on 16 vCPUs (Intel Xeon).", "Our DFT code, r²SCAN+rVV10 single point with band energies, 3 runs (9 atoms, 4×4×4 k-mesh): from 28 s (bands at 7 k-points) to 54 s (bands at 33 k-points) on 4 vCPUs (Intel Xeon), summing to 2.0 min.", "Our DFT code, r²SCAN+rVV10+SOC single point with band energies, 2 runs (9 atoms, 3×3×3 k-mesh): 61 s (bands at 8 k-points) and 3.5 min (with a search for the band edges over many further k-points) on 16 vCPUs (Intel Xeon).", "Together these used 2.0 vCPU-hours."]}}